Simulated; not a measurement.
{"film": "amorphous In–Ga–Zn oxide (In:Ga:Zn = 2:1:1)", "defect": "one added Cl", "series": "Added Cl atoms in amorphous In–Ga–Zn oxide (In:Ga:Zn = 2:1:1), from site to site", "method": "Plane-wave PAW DFT in our DFT code, at the one k-point (¼, ¼, ¼) and at the film's own fixed lattice. r²SCAN found the structures, with the middle of a smooth cutoff at 330 eV in the searches and then at 540 eV. HSE06, DD-PBE0 and HISS are single points at those structures, at 510 eV. DD-PBE0 has 1/ε∞ = 0.267 of exact exchange, by the film's calculated ε∞, and HISS is a double range-separated hybrid. An even number of electrons was relaxed without spin, and then tested for a lower magnetic state in r²SCAN, but not in the hybrids. \"HSE06, relaxed\" is no single point, but has each structure converged again in HSE06. At each charge DFT relaxed starting structures about the site. Where a first round of those gave a form of the wanted sort, with an even number of electrons, a learned potential proposed more. The lowest form of that sort was taken, which needn't be the lowest in the cell. Where hops were searched, it then settled, step by step, into any lower minimum that it reaches with its charge kept, either over less than 0.2 eV or, if that minimum is no hop away, by a way no higher than its lowest hop. The film wasn't annealed about it. Only the ion Cl⁻ was searched, between the film's atoms or in the place of an O that it pushes out. The first starts lay within about 3.5 Å of the chosen O, and were followed wherever they relaxed to. A hop moves the defect by over 1.5 Å, or changes which anions are bonded to each other. It keeps its charge all the way, and in r²SCAN has a barrier back of at least 0.15 eV. Ways on which the charge leaves for a band weren't aimed at, and don't count. A move of under 2.5 Å counts only if the ion both loses a metal and gains one. Changing places with an O was hardly searched. A hop may only cross the void that it's in, and leaving that can take several times as much, so the lowest doesn't show how mobile it is. A hop's barrier is r²SCAN's highest saddle over the start, with no zero-point energy or correction for images. Where it has several, those within 0.1 eV of that one were tested too, and some lower ones, as where its prefactor is large. Its rate adds the waiting time over any of them that lengthens the wait by a quarter or more in some method. An untested one may still be the slowest. A rate is along that one way, and counts no time in any minimum but the start. A hop's end may fall further. A single hop may be undone, so these aren't the activation energies of diffusion. Climbing-image nudged elastic bands (NEBs) ran towards the likeliest neighbouring minima. A saddle was sought at each hump, and any that converged was relaxed down both sides, until saddles, or NEBs with no hump, joined the two ends, or a few rounds had run. The lowest hops found are given, with each sort of end in turn. Rates are from harmonic transition-state theory with quantum modes and no thermal expansion, times Skodje and Truhlar's tunnelling factor for a parabolic barrier. A prefactor is one saddle's rate divided by exp(−barrier/kT), so it includes the zero-point energy, which the barrier leaves out. Every method's rate has r²SCAN's prefactor, in which any other mode within 15 cm⁻¹ of zero counts as 15. The modes are the whole cell's, at the lower cutoff. Structures and charges are r²SCAN's. A way that was still unjoined after a few rounds of NEBs was dropped, unless those put it under every joined hop, in which case more were run. In, Ga and Zn count as bonded to O, F or N within 2.65, 2.35 and 2.5 Å, and to Cl within 0.35 more. Two anions are bonded within 2.1 Å, or 2.3 with Cl. A metal's count of O leaves out an added O₂. Its bond to O is broken or made if it passes that length by 0.15 Å on both sides.", "film's_making": "The film is modelled by 8 cubic, periodic and stoichiometric cells of 171 atoms, with no surface and no hydrogen of their own. A learned potential cooled each from a melt, at 10 K/ps from 1,900 to 700 K, at no pressure. r²SCAN relaxed the cells to zero pressure, though a cube keeps a shear stress of about 1 GPa, and aged them: it put a vacancy (neutral, and +2) or a proton at each O, or a hydride beside each metal atom, relaxed, undid that and relaxed again, and kept any form that was over 0.04 eV lower with no O–O or metal–metal bond. A wider search can still find lower ones. A sputtered or ALD film isn't made so, and its structure may differ.", "known_errors": "At 14 sites of seven such defects in two compositions, r²SCAN's search was repeated with about twice the starts and paths. Two, of F and Cl in an O's place, found lower starts and hadn't ended. Of the others' 14 lowest barriers, eight stayed within 0.05 eV, and six fell, by 3 to 23%, so a lower hop is often missed. Converged again in cells four times as large, in r²SCAN at the lower cutoff, 13 barriers moved by 0.06 eV (root mean square; 4% of their mean), and one of them by about 20%. Another, which moves 26 atoms, didn't converge there. At the same structures, 94 r²SCAN barriers, none of them O₂'s, differed in VASP by 0.05 eV (root mean square; 4% of their mean), and the oxide ion's by 9%. Against the RPA at the same structures, 131 barriers of F, Cl, N₂ and the oxide ion differed by 8% in r²SCAN, 4% in HSE06, 5% in DD-PBE0 and 14% in HISS (root mean squares, over their mean of 1.3 eV). These defects' prefactors weren't tested, and nor was the harmonic approximation.", "lab_check": "We know of no measured barrier or rate that is surely this defect's, so these values are unchecked.", "cell": {"atoms": "In36 Ga18 Zn18 O99", "side_Å": 13.07, "film's_density_g/cm³": 6.1}, "site": "cell 1, site 106, an O that was chosen at random, apart from its cell's others", "charges": [{"charge": "−1", "start": {"it_is": "a chloride ion", "its_anions": [{"atom": "Cl", "its_metals_(and_how_many_O_each_has)": "Ga at 2.49 Å (5 O), In at 2.68 Å (4 O), In at 2.74 Å (4 O), In at 2.93 Å (4 O)", "Bader_charge_e": -0.69}]}, "search": "63 relaxations at neighbouring places, 58 NEBs and 29 saddles, some of which may be the same", "hops": [{"hop": "Cl moves to another place", "its_move_Å": 2.65, "its_metals": {"kept": "In", "lost": "In2Ga", "gained": "InZn"}, "saddles_on_the_way": 2, "film's_change": {"furthest_move": "O by 2.83 Å", "move_over_0.5_Å": "20 O, 1 Cl, 6 In, 3 Zn and 2 Ga", "bonds_broken": "8 In–O, 2 Ga–O and 5 Zn–O", "bonds_made": "11 In–O, 2 Ga–O and 4 Zn–O"}, "saddle": {"its_unstable_mode_moves_most": "Cl", "its_anions": [{"atom": "Cl", "its_metals_(and_how_many_O_each_has)": "In at 2.57 Å (5 O), In at 2.69 Å (5 O), In at 2.77 Å (5 O)", "Bader_charge_e": -0.69}], "atoms_within_3.5_Å_of_the_moving_Cl_xyz": "Cl 0.00 0.00 0.00; In -0.39 1.80 1.79; In -2.10 1.19 -1.18; In 1.70 -2.04 -0.76; O 1.32 -0.79 -2.35; O 1.62 -2.01 1.34; O -1.02 -0.11 2.73; O -1.82 -0.54 -2.40; O 1.33 2.77 0.23; O -1.77 2.51 0.38; O -0.54 1.82 -2.63; Ga -0.09 0.01 -3.31; O -3.42 0.11 0.05; O -2.42 -2.42 0.52", "imaginary_wavenumber_cm⁻¹": 54}, "end": {"it_is": "a chloride ion", "its_anions": [{"atom": "Cl", "its_metals_(and_how_many_O_each_has)": "In at 2.56 Å (5 O), In at 2.66 Å (5 O), Zn at 2.74 Å (4 O)", "Bader_charge_e": -0.68}]}, "end_over_the_start_eV": {"r²SCAN": 0.65, "HSE06": 0.96, "DD-PBE0": 0.97, "HISS": 1.16, "HSE06, relaxed": 0.96}, "barrier_eV": {"r²SCAN": 1.64, "HSE06": 1.73, "DD-PBE0": 1.74, "HISS": 1.85, "HSE06, relaxed": 1.73}, "barrier's_range_across_methods": {"eV": 0.22, "percent_of_their_mean": 12}, "zero-point_change_eV": -0.02, "rates": {"100 °C": {"prefactor_THz": 5.7, "log10_of_the_rate_per_second": {"r²SCAN": -9.3, "HSE06": -10.6, "DD-PBE0": -10.7, "HISS": -12.2, "HSE06, relaxed": -10.6}, "range_in_decades": 2.9}, "250 °C": {"prefactor_THz": 5.7, "log10_of_the_rate_per_second": {"r²SCAN": -3.0, "HSE06": -3.9, "DD-PBE0": -4.0, "HISS": -5.1, "HSE06, relaxed": -3.9}, "range_in_decades": 2.1}, "400 °C": {"prefactor_THz": 5.7, "log10_of_the_rate_per_second": {"r²SCAN": 0.5, "HSE06": -0.2, "DD-PBE0": -0.3, "HISS": -1.1, "HSE06, relaxed": -0.2}, "range_in_decades": 1.6}}, "notes": ["Much of the cell rearranges on the way, so its barrier and prefactor may depend strongly on the cell's size."]}, {"hop": "Cl moves to another place", "its_move_Å": 3.88, "its_metals": {"kept": "In", "lost": "In2Ga", "gained": "InZn"}, "saddles_on_the_way": 6, "film's_change": {"furthest_move": "Cl by 3.88 Å", "move_over_0.5_Å": "1 Cl, 2 O, 1 In and 1 Zn", "bonds_broken": "1 In–O and 1 Zn–O", "bonds_made": "3 In–O"}, "saddle": {"its_unstable_mode_moves_most": "Cl", "its_anions": [{"atom": "Cl", "its_metals_(and_how_many_O_each_has)": "In at 2.63 Å (4 O), In at 2.69 Å (4 O), In at 2.90 Å (5 O)", "Bader_charge_e": -0.68}], "atoms_within_3.5_Å_of_the_moving_Cl_xyz": "Cl 0.00 0.00 0.00; In -0.09 1.16 -2.36; In -0.75 -0.94 2.40; O -1.39 -2.22 0.81; Ga 2.27 0.18 1.53; O 1.85 1.88 0.74; O -1.16 -0.65 -2.49; In -2.45 -1.27 -0.89; O 0.88 0.22 2.87; O -0.83 2.68 -1.18; O -0.91 2.73 1.80; O 0.67 -2.90 -1.79; O 3.47 0.05 -0.07", "imaginary_wavenumber_cm⁻¹": 80}, "end": {"it_is": "a chloride ion", "its_anions": [{"atom": "Cl", "its_metals_(and_how_many_O_each_has)": "Zn at 2.30 Å (3 O), In at 2.57 Å (5 O), In at 2.69 Å (4 O)", "Bader_charge_e": -0.66}]}, "end_over_the_start_eV": {"r²SCAN": 0.89, "HSE06": 1.05, "DD-PBE0": 1.07, "HISS": 1.26, "HSE06, relaxed": 1.06}, "barrier_eV": {"r²SCAN": 2.8, "HSE06": 2.98, "DD-PBE0": 3.01, "HISS": 3.29, "HSE06, relaxed": 2.98}, "barrier's_range_across_methods": {"eV": 0.48, "percent_of_their_mean": 16}, "zero-point_change_eV": -0.04, "other_saddles_that_slow_it": [{"over_r²SCAN's_highest_eV": {"r²SCAN": -0.01, "HSE06": -0.01, "DD-PBE0": -0.01, "HISS": -0.03}, "imaginary_wavenumber_cm⁻¹": 117, "zero-point_change_eV": -0.01, "prefactor_THz": {"100 °C": 11.0, "250 °C": 11.0, "400 °C": 11.0}}, {"over_r²SCAN's_highest_eV": {"r²SCAN": -0.08, "HSE06": 0.04, "DD-PBE0": 0.06, "HISS": 0.17}, "imaginary_wavenumber_cm⁻¹": 73, "zero-point_change_eV": -0.07, "prefactor_THz": {"100 °C": 260.0, "250 °C": 200.0, "400 °C": 180.0}}], "rates": {"100 °C": {"prefactor_THz": 7.2, "log10_of_the_rate_per_second": {"r²SCAN": -25.2, "HSE06": -27.6, "DD-PBE0": -28.0, "HISS": -32.3, "HSE06, relaxed": -27.6}, "range_in_decades": 7.1}, "250 °C": {"prefactor_THz": 6.1, "log10_of_the_rate_per_second": {"r²SCAN": -14.4, "HSE06": -16.1, "DD-PBE0": -16.4, "HISS": -19.3, "HSE06, relaxed": -16.1}, "range_in_decades": 4.9}, "400 °C": {"prefactor_THz": 5.6, "log10_of_the_rate_per_second": {"r²SCAN": -8.4, "HSE06": -9.8, "DD-PBE0": -10.0, "HISS": -12.1, "HSE06, relaxed": -9.8}, "range_in_decades": 3.7}}, "notes": ["Its rates count the other saddles given too, while the barrier and the prefactor beside them are those of r²SCAN's highest alone. A height over it is from single points at both saddles, as the search left them, with spin tested only at a narrow gap. Relaxed HSE06 takes HSE06's."]}], "barriers_of_the_other_hops_that_were_found,_in_r²SCAN_at_the_lower_cutoff_eV": [2.9, 2.97], "notes": ["While its hops were searched, it settled 0.24 eV under the first search's lowest form, in r²SCAN, and they start from there.", "r²SCAN's search also met a minimum 0.43 eV under the start, with the defect 2.7 Å away and 35 of the atoms moved by over 0.5 Å. That may be a gain of the film's own."]}], "note_on_the_runs": "A run of rough relaxations has up to four, with the time of all and the steps of the longest.", "run_times": ["rough r²SCAN relaxations of a search, in our DFT code, 18 runs (172 atoms): 175 to 2,793 s each on 4 vCPUs (AMD EPYC, Intel Xeon).", "rough r²SCAN bands, with their saddles and descents, in our DFT code, 58 runs (172 atoms): 178 to 4,796 s each on 4 vCPUs (AMD EPYC, AMD EPYC 9755, Intel Xeon).", "r²SCAN saddle search and single point, in our DFT code, 2 runs (172 atoms): 287 to 375 s each on 8 vCPUs (AMD EPYC 9755).", "single points in HSE06, DD-PBE0, HISS, with the search for lower states, in our DFT code, 4 runs (172 atoms): 40 to 57 s each on one H100.", "HSE06 saddle search and single point, in our DFT code, 2 runs (172 atoms): 32 to 33 s each on one H100.", "r²SCAN relaxation and single point, in our DFT code, 2 runs (172 atoms): 274 to 278 s each on 8 vCPUs (AMD EPYC 9755).", "HSE06 relaxation and single point, in our DFT code, 2 runs (172 atoms): 23 to 25 s each on one H100.", "the whole cell's rough r²SCAN force constants, by finite differences, in our DFT code, 5 runs (172 atoms): 215 to 256 s each on one H100.", "single points in r²SCAN, HSE06, DD-PBE0, HISS, with the search for lower states, in our DFT code, 3 runs (172 atoms): 45 to 70 s each on one H100."]}